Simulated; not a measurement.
{"formula": "CaNi4Si6", "space_group": "I-42m", "property": "plasma frequency and Fermi velocity", "method": {"name": "r²SCAN", "program": "The DFT code and BoltzTraP2 26.3.1", "known_error": "In our tests on 28 metals, its plasma frequencies missed the measured ones by 13% in the median and were mostly too high, most of all in the magnets Fe and FeSn, at 1.7 and 2.6 times the measured."}, "notes": ["BoltzTraP2 interpolated the bands from 288 irreducible k-points. The sums over the Fermi surface are at 300 K, without spin–orbit coupling. The plasma frequency is Drude's, unscreened. All electrons are taken to have one mean free path λ, which isn't calculated. Correlations that make electrons heavier are left out."], "structure": {"cell": {"a": 6.058, "c": 8.41}, "sites": [["Ca", "2a", 0, 0, 0], ["Ni", "8i", 0.1624, 0.1624, 0.3988], ["Si", "4c", 0, 0.5, 0], ["Si", "8i", 0.1994, 0.1994, 0.6793]], "relaxed_in": "r²SCAN", "starting_structure": "a guess, made by putting other elements into a known structure and scaling its cell"}, "values": {"plasma_frequency_eV": 4.11, "rms_fermi_velocity_1e5_m_per_s": 5.49, "resistivity_times_mean_free_path_1e-16_ohm_m2": 17.1, "lowest_plasma_frequency_eV": 3.04, "highest_plasma_frequency_eV": 4.55, "resistivity_times_mean_free_path_along_best_axis_1e-16_ohm_m2": 14.4, "resistivity_times_mean_free_path_along_worst_axis_1e-16_ohm_m2": 27.3}, "ground_state": {"method": "r²SCAN", "program": "dft", "energy_above_hull_meV_per_atom": 143, "magnetic_order": "none"}, "notes_on_the_results": {"notes": ["The plasma frequency is 4.55 eV in the ab plane and 3.04 along c, with a root mean square of 4.11. On their own k-mesh, these sums have 0.30 states per eV and atom at the Fermi level.", "The resistivity times λ is 14.4 × 10⁻¹⁶ Ω m² in the ab plane and 27.3 along c, with a harmonic mean of 17.1."]}, "run_times": {"this_property": ["r²SCAN single point with band energies (11 atoms, 7×7×7 k-mesh, bands at 59 k-points): 17 s on 4 vCPUs (AMD EPYC).", "r²SCAN single point with band energies, 4 runs (11 atoms, 7×7×7 k-mesh): from 9 s (bands at 126 k-points) to 19 s (bands at 320 k-points) on 16 vCPUs (AMD EPYC), summing to 62 s.", "BoltzTraP2, band interpolation and Boltzmann transport, 3 runs (11 atoms, 5 bands): from 5 s (59 irreducible k-points) to 6 s (288 irreducible k-points) on 4 vCPUs (AMD EPYC), summing to 16 s.", "Together these used 19 vCPU-minutes."]}}